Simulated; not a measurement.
{"series": "The size of F on a site of O in crystals with a gap, at the charge +1", "what_changes": "the host", "about": "These values are gathered from the members' own records, and the series may have further members that aren't given here. A pair of members is compared in the methods that have both. The methods disagree on it if two put it in opposite orders, each by more than any stated margin, and it's otherwise too close to tell if one is within that margin. Signs are counted likewise. A percentage is null where the mean size is within the margin. Agreement between methods doesn't show that they're right.", "quantities": [{"quantity": "the relaxation volume with the Fermi level tied to the conduction band's edge, in Å³", "methods_and_checks": ["Plane-wave PAW DFT, from supercells' stresses, with each method on its own lattice. Against measurements, and as a share of their mean size, HSE06 missed the volumes of 12 dopants in Si, Ge, GaAs and diamond by 20% on average, the pressure shifts of 16 levels in Si, Ge, GaAs and InP by 19%, and the traceless dipoles of 6 defects in Si and diamond by 26%, with every clear sign right. Most of those levels' shifts are largely the band's own. No other host was checked, and so no oxide or nitride."], "members": [{"member": "anatase TiO2", "HSE06": 1.9, "DD-r²SCAN": 1.7, "r²SCAN": 1.6}, {"member": "bixbyite In2O3", "HSE06": 8.1, "DD-r²SCAN": 7.6, "r²SCAN": 7.6}, {"member": "bixbyite Sc2O3", "HSE06": 2.6, "DD-r²SCAN": 2.4, "r²SCAN": 2.5}, {"member": "bixbyite Y2O3", "HSE06": 5.8, "DD-r²SCAN": 5.5, "r²SCAN": 5.3}, {"member": "crystalline InGaZnO4 with Ga and Zn ordered", "HSE06": 8.0, "DD-r²SCAN": 7.4, "r²SCAN": 7.4}, {"member": "hexagonal La2O3", "HSE06": 3.7, "DD-r²SCAN": 2.8, "r²SCAN": 2.8}, {"member": "monoclinic HfO2", "HSE06": 0.3, "DD-r²SCAN": 0.7, "r²SCAN": 0.6, "HSEsol": 0.9}, {"member": "monoclinic ZrO2", "HSE06": 0.0, "DD-r²SCAN": -0.2, "r²SCAN": -0.3, "HSEsol": 0.1}, {"member": "orthorhombic Si2N2O", "HSE06": 8.5, "DD-r²SCAN": 8.9, "r²SCAN": 9.3}, {"member": "polar Hf0.5Zr0.5O2 with its cations ordered", "HSE06": 2.5, "DD-r²SCAN": 2.6, "r²SCAN": 2.6}, {"member": "polar orthorhombic HfO2", "HSE06": 2.1, "DD-r²SCAN": 2.1, "r²SCAN": 2.2}, {"member": "quartz-type GeO2", "HSE06": 7.4, "DD-r²SCAN": 6.5, "r²SCAN": 5.3}, {"member": "rhombohedral LaAlO3", "HSE06": -0.4, "DD-r²SCAN": -0.5, "r²SCAN": 0.0}, {"member": "rock-salt MgO", "HSE06": 12.4, "DD-r²SCAN": 12.1, "r²SCAN": 11.9}, {"member": "rutile GeO2", "HSE06": 10.3, "DD-r²SCAN": 9.9, "r²SCAN": 10.0}, {"member": "rutile SnO2", "HSE06": 9.6, "DD-r²SCAN": 9.2, "r²SCAN": 9.2}, {"member": "wurtzite BeO", "HSE06": 10.1, "DD-r²SCAN": 10.0, "r²SCAN": 10.0}, {"member": "wurtzite ZnO", "HSE06": 8.6, "DD-r²SCAN": 8.0, "r²SCAN": 7.7}, {"member": "zircon-type HfSiO4", "HSE06": 5.1, "DD-r²SCAN": 4.9, "r²SCAN": 5.0}, {"member": "zircon-type ZrSiO4", "HSE06": 5.6, "DD-r²SCAN": 5.3, "r²SCAN": 5.5}, {"member": "α-Al2O3", "HSE06": 9.9, "DD-r²SCAN": 9.5, "r²SCAN": 9.7}, {"member": "α-quartz", "note": "This volume may depend on the supercell."}, {"member": "β-Ga2O3", "HSE06": 8.9, "DD-r²SCAN": 8.4, "r²SCAN": 8.4}, {"member": "θ-Al2O3", "HSE06": 8.8, "DD-r²SCAN": 8.5, "r²SCAN": 8.5}]}]}